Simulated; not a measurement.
{"material": "I-42d CdSnP₂(100) on I4₁/amd BaCu₂O₂(001)", "family": "junctions of semiconductors and insulators", "design": {"substrate": "BaCu2O2", "film": "CdSnP2", "fit": 1}, "method": "One abrupt interface between two stoichiometric slabs in vacuum, at 0 K, with the film strained to the substrate. Indices are on the axes of each space group's standard setting. Each crystal was relaxed beforehand in r²SCAN+rVV10 in VASP. The learned potential PET-MAD ranked its faces and endings, and with D3 chose the arrangement, and but for magnetic metals and some other magnets set the film's thinning and inner displacements and each slab's far face, which DFT holds as they are. r²SCAN+rVV10 in our DFT code (PAW, 480 eV, dipole correction) relaxed up to 6 Å on each side of the interface, and the same atoms of each slab alone, for up to three pairs of endings. The values are those of the pair with the highest work of separation less the cost of its two cuts, which is the potential's less what the bare slabs gain in DFT. Band edges are those of the unstrained bulk crystals in HSE06, plus any spin–orbit shift from r²SCAN in VASP, lined up by the atoms' potentials in each slab's middle, and followed to the interface along any field there.", "check_against_measurements": {"summary": "The valence offsets were compared with published measurements on 103 pairs, whatever face was measured, and the conduction offsets on 40, many of them derived from measured gaps. They were 0.91 and 0.93 eV off (root mean square). Half of the valence offsets were within 0.38 eV, but 19 missed by over 1 eV, and the worst by 3.9 eV. Sorted afterwards, those with a face that is said to be made neutral by a partly filled plane, or with a warning of a field, did no better than predicting no change, and those with a gap of over 6 eV were about 1.2 eV off. The work and the dipole are unchecked. About a fifth of the library was added after this comparison: most of its magnets, ordered alloys and semimetals, every crystal of over 24 atoms, and those with Pr, Nd or a noble gas.", "properties": {"valence offset": {"bar": "missed, with a mean error in a change of 0.92 eV, against a bar of 0.35 and 1.76 for predicting no change", "least_change_taken_as_resolved": "0.95 eV"}, "conduction offset": {"bar": "missed, with a mean error in a change of 0.70 eV, against a bar of 0.35 and 1.42 for predicting no change", "least_change_taken_as_resolved": "0.95 eV"}}}, "warnings": ["Nothing tests how far the two crystals would react in time, or whether this interface could be grown. Other faces, endings or oxygen contents can give very different values."], "caution": "Some of these results are doubtful; see the notes after them.", "substrate": {"formula": "BaCu2O2", "space_group": "I4_1/amd", "lattice_lengths_A": [5.693, 5.693, 10.027], "face": "(001)", "cells_in_the_ending": 1, "outer_planes_before_relaxing": "Cu, BaO₂ at 1.3 Å, Cu₂ at 2.5 Å (the cut goes through a plane of Cu₂, and leaves it partly filled, with Cu)", "on_the_relaxed_bare_face": "each element's outermost atom lies at a depth of 0.0 Å for Ba, 0.0 Å for Cu and 0.1 Å for O", "hse06_gap_eV": 2.58, "r2scan_rvv10_gap_without_spin_orbit_coupling_eV": 1.58, "spin_orbit_coupling_included": true, "bare_ionisation_energy_eV": 4.14, "bare_electron_affinity_eV": 1.55}, "film": {"formula": "CdSnP2", "space_group": "I-42d", "lattice_lengths_A": [5.911, 5.911, 11.564], "face": "(100)", "cells_in_the_ending": 1, "outer_planes_before_relaxing": "P₂, Cd₂Sn₂ at 1.5 Å, P₄ at 3.0 Å (the cut goes through a plane of P₄, and leaves it partly filled, with P₂)", "on_the_relaxed_bare_face": "each element's outermost atom lies at a depth of 0.0 Å for P, 1.5 Å for Sn and 1.7 Å for Cd", "note": "The lattice lengths are the unstrained crystal's, and the bare levels the strained film's.", "hse06_gap_eV": 1.2, "r2scan_rvv10_gap_without_spin_orbit_coupling_eV": 0.82, "spin_orbit_coupling_included": true, "bare_ionisation_energy_eV": 5.44, "bare_electron_affinity_eV": 4.24}, "fit": "1 cell of CdSnP₂(100) on 2 of BaCu₂O₂(001), with [010] along [100], in 64.8 Å² and 144 atoms; the film is strained by −1.5% and −3.7% in the plane and +3.2% along its normal", "values": {"valence_offset_eV": 0.34, "conduction_offset_eV": -1.04, "work_of_separation_J_per_m2": 1.05, "shortest_distance_across_A": 1.6, "interface_dipole_eV": 1.65, "alignment": "straddling (type I), with the lower conduction edge in CdSnP₂ and the higher valence edge in CdSnP₂"}, "standard_errors": {}, "definitions": {"valence_offset_eV": "The film's valence edge less the substrate's.", "conduction_offset_eV": "The film's conduction edge less the substrate's.", "work_of_separation_J_per_m2": "The energy to part the interface into two relaxed slabs, with the film still strained.", "shortest_distance_across_A": "The shortest distance between an atom of the substrate and one of the film.", "interface_dipole_eV": "How far joining raises the film's levels against the substrate's, from where a common vacuum level puts them."}, "search": ["the learned potential PET-MAD, with D3's dispersion, relaxed 32 placings, and has a work of separation of 1.16 J/m² for this one", "BaCu₂O₂ ends, before relaxing and in one cell of its face, in Cu, BaO₂ at 1.3 Å, Cu₂ at 2.5 Å (the cut goes through a plane of Cu₂, and leaves it partly filled, with Cu)", "CdSnP₂ ends, before relaxing and in one cell of its face, in P₂, Cd₂Sn₂ at 1.5 Å, P₄ at 3.0 Å (the cut goes through a plane of P₄, and leaves it partly filled, with P₂)"], "other_endings": [], "bonding": "shortest distance across 1.60 Å (P–O, the film's atom first); contacts within 1.17 times their covalent radii and 0.7 Å of both atoms' shortest: P–O 1.5 per nm² at 1.60 Å, P–Cu 3.1 per nm² at 2.20–2.23 Å, Sn–Cu 1.5 per nm² at 2.69 Å, Cd–Cu 3.1 per nm² at 2.72 Å", "structure": {"cell_A": [[5.693, 0.0, 0.0], [0.0, 11.385, 0.0], [0.0, 0.0, 57.6]], "symbols": "Cu O Ba O Cu Cu O Ba O Cu Cu O Ba O Cu Cu O Ba O Cu Cu O Ba O Cu Cu O Ba O Cu Cu O Ba O Cu Cu O Ba O Cu Cu O Ba O Cu Cu O Ba O Cu Cu O Ba O Cu Cu O Ba O Cu Cu O Ba O Cu Cu O Ba O Cu Cu O Ba O Cu Cu O Ba O Cu P P Cd Cd Sn Sn P P P P Cd Cd Sn Sn P P P P Cd Cd Sn Sn P P P P Cd Cd Sn Sn P P P P Cd Cd Sn Sn P P P P Cd Cd Sn Sn P P P P Cd Cd Sn Sn P P P P Cd Cd Sn Sn P P", "substrate_atoms": 80, "positions_from_the_learned_potential_A": [[5.68, 1.82, 7.0], [5.66, 0.02, 6.98], [2.85, 11.32, 6.94], [2.84, 2.89, 7.36], [4.2, 2.9, 8.55], [1.48, 2.89, 8.55], [5.69, 2.95, 9.62], [5.69, 0.01, 9.58], [2.84, 5.7, 9.66], [2.84, 4.25, 10.8], [2.85, 1.44, 10.82], [2.85, 2.85, 12.02], [0.0, 2.85, 12.12], [5.69, 5.69, 12.22], [1.42, 0.0, 13.37], [4.27, 0.0, 13.37], [2.85, 0.0, 14.52], [2.85, 2.85, 14.63], [5.69, 2.85, 14.73], [0.0, 1.42, 15.88], [0.0, 4.27, 15.88], [0.0, 0.0, 17.03], [2.85, 0.0, 17.13], [2.85, 2.85, 17.24], [4.27, 2.85, 18.39], [1.42, 2.85, 18.39], [0.0, 2.85, 19.54], [0.0, 0.0, 19.64], [2.85, 5.69, 19.74], [2.88, 4.29, 20.94], [2.85, 1.42, 20.92], [2.9, 2.85, 22.08], [0.05, 2.86, 22.17], [0.14, 5.62, 22.19], [1.19, 11.37, 23.14], [3.94, 11.37, 23.05], [2.58, 11.34, 24.23], [2.91, 2.54, 24.77], [0.36, 3.19, 24.84], [4.19, 5.5, 25.9], [5.68, 7.51, 7.0], [5.66, 5.71, 6.98], [2.85, 5.62, 6.94], [2.84, 8.58, 7.36], [4.2, 8.59, 8.55], [1.48, 8.59, 8.55], [5.69, 8.65, 9.62], [5.69, 5.7, 9.58], [2.84, 0.01, 9.66], [2.84, 9.94, 10.8], [2.85, 7.14, 10.82], [2.85, 8.54, 12.02], [0.0, 8.54, 12.12], [5.69, 11.39, 12.22], [1.42, 5.69, 13.37], [4.27, 5.69, 13.37], [2.85, 5.69, 14.52], [2.85, 8.54, 14.63], [5.69, 8.54, 14.73], [0.0, 7.12, 15.88], [0.0, 9.96, 15.88], [0.0, 5.69, 17.03], [2.85, 5.69, 17.13], [2.85, 8.54, 17.24], [4.27, 8.54, 18.39], [1.42, 8.54, 18.39], [0.0, 8.54, 19.54], [0.0, 5.69, 19.64], [2.85, 11.39, 19.74], [2.81, 9.96, 20.92], [2.84, 7.1, 20.93], [2.81, 8.53, 22.08], [5.65, 8.52, 22.28], [5.45, 0.07, 22.07], [1.62, 5.7, 23.25], [4.36, 5.71, 23.24], [3.0, 5.87, 24.43], [2.75, 8.67, 24.83], [0.13, 8.84, 24.73], [5.59, 10.18, 25.98], [0.33, 8.39, 50.66], [4.46, 6.85, 50.56], [1.79, 2.79, 48.74], [5.45, 10.17, 48.95], [2.32, 7.65, 49.12], [5.56, 4.89, 49.17], [0.93, 6.39, 47.48], [3.84, 3.71, 47.65], [3.54, 9.27, 47.61], [0.8, 0.72, 47.63], [5.06, 7.84, 46.1], [2.33, 4.97, 46.01], [5.05, 2.17, 46.1], [2.24, 10.7, 46.07], [3.67, 0.72, 44.62], [0.85, 9.26, 44.55], [0.81, 3.57, 44.55], [3.68, 6.42, 44.49], [2.25, 2.13, 43.03], [5.1, 10.71, 43.03], [2.25, 7.85, 43.03], [5.1, 4.98, 43.03], [0.83, 6.41, 41.57], [3.7, 3.57, 41.5], [3.65, 9.26, 41.5], [0.83, 0.72, 41.44], [5.1, 7.82, 39.98], [2.25, 5.02, 39.98], [5.1, 2.16, 39.98], [2.25, 10.67, 39.98], [3.67, 0.72, 38.52], [0.85, 9.26, 38.45], [0.81, 3.57, 38.46], [3.68, 6.42, 38.39], [2.25, 2.13, 36.93], [5.1, 10.71, 36.93], [2.25, 7.85, 36.93], [5.1, 4.98, 36.93], [0.83, 6.41, 35.47], [3.7, 3.57, 35.4], [3.65, 9.26, 35.41], [0.83, 0.72, 35.34], [5.1, 7.82, 33.88], [2.25, 5.02, 33.88], [5.1, 2.16, 33.88], [2.25, 10.67, 33.88], [3.67, 0.72, 32.42], [0.85, 9.26, 32.35], [0.81, 3.57, 32.36], [3.68, 6.42, 32.29], [2.35, 2.21, 30.92], [5.09, 10.68, 30.75], [2.27, 7.88, 30.81], [5.12, 4.99, 30.83], [0.79, 6.46, 29.32], [3.63, 3.65, 29.32], [3.58, 9.26, 29.19], [0.99, 0.8, 29.4], [4.47, 7.23, 27.86], [2.2, 5.07, 27.67], [5.16, 2.17, 28.0], [2.02, 10.68, 27.66], [4.16, 0.33, 26.64], [0.15, 4.01, 26.21]], "relaxed_positions_A": [[5.68, 1.82, 7.0], [5.66, 0.02, 6.98], [2.85, 11.32, 6.94], [2.84, 2.89, 7.36], [4.2, 2.9, 8.55], [1.48, 2.89, 8.55], [5.69, 2.95, 9.62], [5.69, 0.01, 9.58], [2.84, 5.7, 9.66], [2.84, 4.25, 10.8], [2.85, 1.44, 10.82], [2.85, 2.85, 12.02], [0.0, 2.85, 12.12], [5.69, 5.69, 12.22], [1.42, 0.0, 13.37], [4.27, 0.0, 13.37], [2.85, 0.0, 14.52], [2.85, 2.85, 14.63], [5.69, 2.85, 14.73], [0.0, 1.42, 15.88], [0.0, 4.27, 15.88], [0.0, 0.0, 17.03], [2.85, 0.0, 17.13], [2.85, 2.85, 17.24], [4.27, 2.85, 18.39], [1.42, 2.85, 18.39], [0.0, 2.85, 19.54], [0.0, 0.0, 19.64], [2.85, 5.69, 19.74], [2.88, 4.31, 20.95], [2.86, 1.42, 20.92], [2.9, 2.86, 22.08], [0.06, 2.85, 22.14], [0.11, 5.6, 22.21], [1.2, 11.37, 23.15], [3.94, 11.35, 23.03], [2.59, 11.33, 24.23], [2.95, 2.51, 24.71], [0.4, 3.16, 24.84], [4.24, 5.45, 25.78], [5.68, 7.51, 7.0], [5.66, 5.71, 6.98], [2.85, 5.62, 6.94], [2.84, 8.58, 7.36], [4.2, 8.59, 8.55], [1.48, 8.59, 8.55], [5.69, 8.65, 9.62], [5.69, 5.7, 9.58], [2.84, 0.01, 9.66], [2.84, 9.94, 10.8], [2.85, 7.14, 10.82], [2.85, 8.54, 12.02], [0.0, 8.54, 12.12], [5.69, 11.39, 12.22], [1.42, 5.69, 13.37], [4.27, 5.69, 13.37], [2.85, 5.69, 14.52], [2.85, 8.54, 14.63], [5.69, 8.54, 14.73], [0.0, 7.12, 15.88], [0.0, 9.96, 15.88], [0.0, 5.69, 17.03], [2.85, 5.69, 17.13], [2.85, 8.54, 17.24], [4.27, 8.54, 18.39], [1.42, 8.54, 18.39], [0.0, 8.54, 19.54], [0.0, 5.69, 19.64], [2.85, 11.39, 19.74], [2.82, 9.96, 20.93], [2.84, 7.09, 20.95], [2.81, 8.53, 22.09], [5.65, 8.53, 22.25], [5.46, 0.05, 22.08], [1.6, 5.71, 23.26], [4.32, 5.72, 23.24], [2.98, 5.93, 24.45], [2.77, 8.68, 24.81], [0.03, 8.75, 24.79], [5.63, 10.09, 26.04], [0.29, 8.42, 50.62], [4.42, 6.88, 50.52], [1.75, 2.82, 48.7], [5.41, 10.2, 48.91], [2.29, 7.68, 49.08], [5.52, 4.92, 49.13], [0.89, 6.42, 47.43], [3.8, 3.74, 47.61], [3.5, 9.3, 47.57], [0.77, 0.75, 47.59], [5.03, 7.87, 46.05], [2.3, 5.0, 45.97], [5.02, 2.2, 46.06], [2.2, 10.73, 46.03], [3.64, 0.75, 44.57], [0.82, 9.29, 44.51], [0.77, 3.6, 44.51], [3.64, 6.44, 44.44], [2.21, 2.16, 42.98], [5.06, 10.74, 42.98], [2.21, 7.88, 42.98], [5.06, 5.01, 42.98], [0.79, 6.44, 41.52], [3.66, 3.6, 41.46], [3.62, 9.29, 41.46], [0.79, 0.75, 41.39], [5.06, 7.85, 39.93], [2.22, 5.05, 39.93], [5.06, 2.19, 39.93], [2.22, 10.7, 39.93], [3.64, 0.75, 38.47], [0.82, 9.29, 38.41], [0.77, 3.6, 38.41], [3.64, 6.44, 38.34], [2.21, 2.16, 36.89], [5.06, 10.74, 36.88], [2.21, 7.88, 36.88], [5.06, 5.01, 36.88], [0.79, 6.44, 35.43], [3.66, 3.6, 35.36], [3.62, 9.29, 35.36], [0.79, 0.75, 35.3], [5.06, 7.85, 33.84], [2.22, 5.05, 33.84], [5.06, 2.19, 33.84], [2.22, 10.7, 33.84], [3.64, 0.75, 32.38], [0.82, 9.29, 32.31], [0.77, 3.6, 32.31], [3.64, 6.44, 32.25], [2.31, 2.24, 30.89], [5.04, 10.7, 30.71], [2.23, 7.9, 30.77], [5.08, 5.02, 30.79], [0.8, 6.44, 29.27], [3.6, 3.67, 29.27], [3.54, 9.26, 29.12], [0.95, 0.82, 29.39], [4.51, 7.25, 27.8], [2.22, 5.08, 27.57], [5.12, 2.18, 27.96], [1.99, 10.72, 27.65], [4.2, 0.27, 26.62], [0.18, 4.0, 26.19]], "largest_force_eV_per_A": 0.027}, "notes_on_the_results": {"known_limit": "Our DFT code often warns that a k-mesh, which is shifted off Γ, lacks the crystal's symmetry. For 107 bulk crystals with that warning, the HSE06 gaps were within 0.1 eV of VASP's. Its effect on the slabs is untested. ", "warnings": ["BaCu₂O₂'s bare levels, and so the dipole, are those of its partly filled plane, and may be far from a real surface's. So may the line-up, where the crystals hardly bond.", "CdSnP₂'s bare levels, and so the dipole, are those of its partly filled plane, and may be far from a real surface's. So may the line-up, where the crystals hardly bond.", "The joined cell has next to no gap in r²SCAN, so the offsets depend on how the states there are filled.", "The joined cell has rearranged, moving an atom of Cu in BaCu₂O₂ by 1.9 Å, and another search could end elsewhere.", "The crystals have begun to react or mix, and the values include that. These atoms have lost at least half of their shortest bonds to their own crystal, and are bonded to the other: 1 O of BaCu₂O₂ (from Cu to P).", "Alone, the slab of BaCu₂O₂ has rearranged, moving an atom of Cu by 1.6 Å. Its bare levels are that slab's, and the work is measured against it."]}, "run_times": ["structure search with the learned potential PET-MAD and D3 (144 atoms): 378 s on 16 vCPUs (AMD EPYC).", "r²SCAN+rVV10 potentials and edges of a bulk crystal in our DFT code, 2 runs (8 to 10 atoms): 6 to 12 s each on 16 vCPUs (AMD EPYC).", "HSE06 band edges of a bulk crystal in our DFT code, 2 runs (8 to 10 atoms): 7 to 9 s each on 16 vCPUs (AMD EPYC).", "r²SCAN+rVV10 relaxation of a slab in our DFT code, 3 runs (64 to 144 atoms): 77 to 887 s each on 16 vCPUs (AMD EPYC, Intel Xeon).", "r²SCAN+rVV10 single point of a slab in our DFT code, 3 runs (64 to 144 atoms): 43 to 229 s each on 16 vCPUs (AMD EPYC)."]}